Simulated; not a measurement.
{"series": "Adsorption of water and the alcohols, ROH, on diamond(100)-(2×1), with one H on each dimer atom", "what_changes": "the group R", "about": "These values are gathered from the members' own records, and the series may have further members that aren't given here. A pair of members is compared in the methods that have both. The methods disagree on it if two put it in opposite orders, each by more than any stated margin, and it's otherwise too close to tell if one is within that margin. Signs are counted likewise. A percentage is null where the mean size is within the margin. Agreement between methods doesn't show that they're right.", "quantities": [{"quantity": "adsorption energy, in eV", "methods_and_checks": ["Plane-wave PAW DFT, with one adsorbate in a periodic slab's cell. A learned potential proposed the poses, r²SCAN+rVV10 relaxed the best, and the other functionals took its lowest structure, which they relaxed again on metals and left as it was elsewhere, so another form may be lower in them. Each value is for the lowest structure found in which the adsorbate stays whole, counted from the clean slab and the free adsorbate, and is negative for binding. A member that reacted in every start, or in effect in its lowest structure, is missing. Reactions weren't searched for and no barrier was calculated, so a member with no remark on a lower product may be only metastable too. Members can also differ in their cell, as each one's coverage shows, and unlike surfaces in their slab's thickness and in how fully they're ended."], "members": [{"member": "H2O", "note": "1.0 per nm²; no bond to the surface; its class is unchecked against measurements", "r²SCAN+rVV10": -0.15, "rev-vdW-DF2": -0.11, "RPBE-D3": -0.15, "HSE06-D3": -0.13, "ωB97M-V": -0.14}, {"member": "MeOH", "note": "1.0 per nm²; no bond to the surface; its class is unchecked against measurements", "r²SCAN+rVV10": -0.22, "rev-vdW-DF2": -0.17, "RPBE-D3": -0.21, "HSE06-D3": -0.2, "ωB97M-V": -0.23}, {"member": "EtOH", "note": "1.0 per nm²; no bond to the surface; its class is unchecked against measurements", "r²SCAN+rVV10": -0.28, "rev-vdW-DF2": -0.24, "RPBE-D3": -0.27, "HSE06-D3": -0.26, "ωB97M-V": -0.32}, {"member": "iPrOH", "note": "1.0 per nm²; no bond to the surface; its class is unchecked against measurements", "r²SCAN+rVV10": -0.32, "rev-vdW-DF2": -0.26, "RPBE-D3": -0.31, "HSE06-D3": -0.3, "ωB97M-V": -0.36}, {"member": "BuOH", "note": "1.0 per nm²; no bond to the surface; its class is unchecked against measurements", "r²SCAN+rVV10": -0.41, "rev-vdW-DF2": -0.35, "RPBE-D3": -0.39, "HSE06-D3": -0.4, "ωB97M-V": -0.48}], "agreement": {"margin": 0.05, "all methods": {"on_each_member's_sign": {"agree": 5, "disagree": 0}, "on_each_pair's_order": {"agree": 9, "disagree": 0, "too_close_to_tell": 1}}, "rev-vdW-DF2 against r²SCAN+rVV10": {"on_each_member's_sign": {"agree": 5, "disagree": 0}, "on_each_pair's_order": {"agree": 9, "disagree": 0, "too_close_to_tell": 1}, "mean_difference": 0.05, "mean_absolute_difference_as_percent_of_the_mean_size": 18.1, "mean_absolute_difference_in_changes_between_members_as_percent_of_their_mean_size": 9.7}, "RPBE-D3 against r²SCAN+rVV10": {"on_each_member's_sign": {"agree": 5, "disagree": 0}, "on_each_pair's_order": {"agree": 9, "disagree": 0, "too_close_to_tell": 1}, "mean_difference": 0.01, "mean_absolute_difference_as_percent_of_the_mean_size": 3.6, "mean_absolute_difference_in_changes_between_members_as_percent_of_their_mean_size": 6.5}, "HSE06-D3 against r²SCAN+rVV10": {"on_each_member's_sign": {"agree": 5, "disagree": 0}, "on_each_pair's_order": {"agree": 9, "disagree": 0, "too_close_to_tell": 1}, "mean_difference": 0.018, "mean_absolute_difference_as_percent_of_the_mean_size": 6.5, "mean_absolute_difference_in_changes_between_members_as_percent_of_their_mean_size": 3.2}, "ωB97M-V against r²SCAN+rVV10": {"on_each_member's_sign": {"agree": 5, "disagree": 0}, "on_each_pair's_order": {"agree": 9, "disagree": 0, "too_close_to_tell": 1}, "mean_difference": -0.03, "mean_absolute_difference_as_percent_of_the_mean_size": 12.3, "mean_absolute_difference_in_changes_between_members_as_percent_of_their_mean_size": 30.6}}}]}